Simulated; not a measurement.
{"material": "Pm-3m LiTl(110) on Pnma LaScO₃(001)", "family": "metals on semiconductors and insulators", "design": {"substrate": "LaScO3", "film": "LiTl", "fit": 1}, "method": "One abrupt interface between two stoichiometric slabs in vacuum, at 0 K, with the film strained to the substrate. Indices are on the axes of each space group's standard setting. Each crystal was relaxed beforehand in r²SCAN+rVV10 in VASP. The learned potential PET-MAD ranked its faces and endings, and with D3 chose the arrangement, and but for magnetic metals and some other magnets set the film's thinning and inner displacements and each slab's far face, which DFT holds as they are. r²SCAN+rVV10 in our DFT code (PAW, 480 eV, dipole correction) relaxed up to 6 Å on each side of the interface, and the same atoms of each slab alone, for up to three pairs of endings. The values are those of the pair with the highest work of separation less the cost of its two cuts, which is the potential's less what the bare slabs gain in DFT. Band edges are those of the unstrained bulk crystals in HSE06, plus any spin–orbit shift from r²SCAN in VASP, lined up by the atoms' potentials in each slab's middle, and followed to the interface along any field there.", "check_against_measurements": {"summary": "The barriers were compared with published measurements on 249 pairs, whatever face was measured and with a pair's two barriers related by its measured gap, and were 0.45 eV off for electrons and 0.53 for holes (root mean square), with the largest misses on wide gaps. Their differences between two substrates under one metal beat predicting none, though for electrons only narrowly without the gaps of over 5 eV, but those between two metals on one substrate didn't: they were 0.44 eV off against 0.38, though 70% of those measured at 0.2 eV or more had the right sign. The works were compared with those of 62 pairs, mostly from liquid drops on ceramics or glass and then raised by 28% (the median by which the solid metals' calculated surface energies exceed their liquids' measured surface tensions), and were 0.76 J/m² too high on average, most of all on nitrides, SiC and diamond, and their differences were worse than predicting none (1.04 against 0.54 J/m²). The dipole is unchecked. Where two metals' barriers were calculated to differ by 0.65 eV or more, the measured difference was typically a third of that, so a ranking of metals is the calculation's, and may not hold in real contacts. The 25 electron barriers that were calculated at 0.6 eV or less, with 1.5 eV or more for holes, were 0.5 eV too low on average. About a fifth of the library was added after this comparison: most of its magnets, ordered alloys and semimetals, every crystal of over 24 atoms, and those with Pr, Nd or a noble gas. Eleven electron barriers with those metals, seven of them Cr's, were then 0.77 eV off, or 0.43 without Cr on BN, which was 2.2 eV too low. Three more were stopped unfinished.", "properties": {"electron barrier": {"bar": "missed, with an error in a change of substrate of 0.63 eV, against a bar of 0.40 and 1.31 for predicting no change", "least_change_taken_as_resolved": "0.65 eV"}, "hole barrier": {"bar": "missed, with an error in a change of substrate of 0.80 eV, against a bar of 0.40 and 1.71 for predicting no change", "least_change_taken_as_resolved": "0.8 eV"}}, "failed": {"a barrier's change between two metals on one substrate": "an error of 0.44 eV, against a bar of 0.40 and 0.38 for predicting no change", "work of separation": "an error in a change of 1.04 J/m², against a bar of 0.45 and 0.54 for predicting no change"}}, "known_limit": "Against measurements of liquid metals on crystals with a gap, this method's works of separation did worse than predicting no change. They are those of ideal, clean faces, and can be many times the measured ones, above all on diamond, SiC and nitrides.", "warnings": ["Nothing tests how far the two crystals would react in time, or whether this interface could be grown. Other faces, endings or oxygen contents can give very different values."], "caution": "Some of these results are doubtful; see the notes after them.", "substrate": {"formula": "LaScO3", "space_group": "Pnma", "lattice_lengths_A": [5.786, 8.083, 5.672], "face": "(001)", "cells_in_the_ending": 1, "outer_planes_before_relaxing": "O₂, O at 0.6 Å, La₂Sc₂ at 1.2 Å, O at 1.7 Å", "on_the_relaxed_bare_face": "each element's outermost atom lies at a depth of 0.0 Å for O, 0.6 Å for La and 0.9 Å for Sc", "hse06_gap_eV": 5.84, "r2scan_rvv10_gap_without_spin_orbit_coupling_eV": 4.51, "spin_orbit_coupling_included": true, "bare_ionisation_energy_eV": 6.61, "bare_electron_affinity_eV": 0.78}, "film": {"formula": "LiTl", "space_group": "Pm-3m", "lattice_lengths_A": [3.43, 3.43, 3.43], "face": "(110)", "cells_in_the_ending": 1, "outer_planes_before_relaxing": "LiTl, LiTl at 2.4 Å", "on_the_relaxed_bare_face": "each element's outermost atom lies at a depth of 0.0 Å for Li and 0.1 Å for Tl", "note": "The lattice lengths are the unstrained crystal's, and the bare levels the strained film's.", "bare_work_function_eV": 3.76}, "fit": "3 cells of LiTl(110) on 1 of LaScO₃(001), with [1-11] along [100], in 46.8 Å² and 100 atoms; the film is strained by −2.6% and −3.8% in the plane and +1.9% along its normal", "values": {"electron_barrier_eV": 2.16, "hole_barrier_eV": 3.67, "work_of_separation_J_per_m2": 1.23, "shortest_distance_across_A": 1.79, "interface_dipole_eV": 0.82}, "standard_errors": {"work_of_separation_J_per_m2": 0.03, "electron_barrier_eV": 0.03, "hole_barrier_eV": 0.03, "interface_dipole_eV": 0.18, "shortest_distance_across_A": 0.01}, "definitions": {"electron_barrier_eV": "The substrate's conduction edge less the Fermi level.", "hole_barrier_eV": "The Fermi level less the substrate's valence edge.", "work_of_separation_J_per_m2": "The energy to part the interface into two relaxed slabs, with the film still strained.", "shortest_distance_across_A": "The shortest distance between an atom of the substrate and one of the film.", "interface_dipole_eV": "How far joining raises the film's levels against the substrate's, from where a common vacuum level puts them.", "standard_errors": "Rough allowances for tied endings, a field in a slab, charge in r²SCAN's bands or a semimetal's gap on the k-mesh. They aren't statistical, and leave out the method's own error."}, "search": ["the learned potential PET-MAD, with D3's dispersion, relaxed 30 placings of 2 pairs of endings, and has a work of separation of 1.33 J/m² for this one", "LaScO₃ ends, before relaxing and in one cell of its face, in O₂, O at 0.6 Å, La₂Sc₂ at 1.2 Å, O at 1.7 Å", "LiTl ends, before relaxing and in one cell of its face, in LiTl, LiTl at 2.4 Å"], "other_endings": ["in the same DFT with LaScO₃ ending in O, O at 0.5 Å, O at 1.1 Å, La₂Sc₂ at 1.7 Å (the cut goes through a plane of O₂, and leaves it partly filled, with O), which ranks 0.03 J/m² behind: electron barrier 2.11 eV, hole barrier 3.73 eV, dipole +0.47 eV and work of separation 1.30 J/m², with a bare ionisation energy of 7.02 eV for LaScO₃ and Li–O nearest across (its joined cell's furthest atom, of O, moved 1.09 Å; less sure, for a rearranged bare slab)", "another pair of endings ties with the first, in this ranking or in the potential's alone, so its values could have come first"], "bonding": "shortest distance across 1.79 Å (Li–O, the film's atom first); contacts within 1.17 times their covalent radii and 0.7 Å of both atoms' shortest: Li–O 6.4 per nm² at 1.79–1.86 Å, Tl–Sc 4.3 per nm² at 3.35–3.43 Å, Tl–La 6.4 per nm² at 3.48–3.81 Å", "structure": {"cell_A": [[5.786, 0.0, 0.0], [0.0, 8.083, 0.0], [0.0, 0.0, 44.8]], "symbols": "O O O La Sc Sc La O O O O O O La Sc Sc La O O O O O O La Sc Sc La O O O O O O La Sc Sc La O O O O O O La Sc Sc La O O O O O O La Sc Sc La O O O O O O La Sc Sc La O O O Li Tl Li Tl Li Tl Li Tl Li Tl Li Tl Li Tl Li Tl Li Tl Li Tl Li Tl Li Tl Li Tl Li Tl Li Tl", "substrate_atoms": 70, "positions_from_the_learned_potential_A": [[2.02, 3.92, 6.96], [2.03, 0.13, 6.97], [0.11, 6.06, 7.41], [3.05, 2.03, 7.78], [0.2, 8.04, 7.86], [0.2, 4.09, 7.86], [2.76, 6.07, 7.7], [5.53, 2.02, 8.0], [4.12, 4.44, 8.97], [4.12, 7.68, 8.97], [1.12, 4.36, 9.6], [1.13, 7.76, 9.59], [2.67, 2.02, 10.07], [5.51, 6.06, 10.55], [2.92, 8.08, 10.63], [2.92, 4.04, 10.63], [0.25, 2.02, 10.7], [3.1, 6.06, 11.19], [4.59, 3.58, 11.81], [4.59, 0.46, 11.81], [1.71, 3.61, 12.31], [1.71, 0.43, 12.31], [0.19, 6.06, 12.9], [3.15, 2.02, 13.4], [0.0, 0.0, 13.46], [0.0, 4.04, 13.46], [2.64, 6.06, 13.53], [5.6, 2.02, 14.03], [4.07, 4.47, 14.62], [4.07, 7.66, 14.62], [1.18, 4.47, 15.14], [1.18, 7.66, 15.14], [2.71, 2.02, 15.74], [5.53, 6.06, 16.24], [2.89, 0.0, 16.3], [2.89, 4.04, 16.3], [0.25, 2.02, 16.36], [3.08, 6.06, 16.86], [4.61, 3.61, 17.46], [4.61, 0.43, 17.46], [1.71, 3.61, 17.98], [1.71, 0.43, 17.98], [0.19, 6.06, 18.57], [3.15, 2.02, 19.07], [0.0, 0.0, 19.14], [0.0, 4.04, 19.14], [2.64, 6.06, 19.2], [5.6, 2.02, 19.7], [4.07, 4.47, 20.29], [4.07, 7.66, 20.29], [1.19, 4.46, 20.82], [1.18, 7.66, 20.82], [2.69, 2.02, 21.42], [5.53, 6.06, 21.88], [2.89, 0.01, 21.97], [2.88, 4.03, 21.97], [0.27, 2.02, 22.01], [3.1, 6.06, 22.49], [4.66, 3.66, 23.03], [4.66, 0.38, 23.04], [1.71, 3.62, 23.69], [1.73, 0.4, 23.71], [0.23, 6.06, 24.31], [3.09, 2.02, 24.88], [5.67, 0.01, 24.74], [5.67, 4.03, 24.72], [2.67, 6.08, 24.78], [5.59, 2.02, 25.29], [3.87, 4.3, 25.66], [3.91, 7.82, 25.71], [4.18, 7.36, 37.84], [1.28, 7.36, 37.72], [0.33, 6.02, 35.2], [5.15, 0.63, 35.39], [4.19, 7.36, 32.85], [1.3, 7.36, 32.85], [0.18, 6.05, 30.37], [5.14, 0.73, 30.19], [4.12, 7.6, 27.49], [1.2, 7.6, 27.92], [0.32, 1.97, 37.84], [3.21, 1.97, 37.72], [2.26, 0.63, 35.2], [1.29, 3.32, 35.39], [0.33, 1.97, 32.85], [3.22, 1.97, 32.85], [2.21, 0.53, 30.56], [1.28, 3.32, 30.55], [0.05, 2.02, 27.13], [2.94, 2.04, 28.3], [2.25, 4.67, 37.84], [5.14, 4.66, 37.72], [4.18, 3.32, 35.2], [3.22, 6.02, 35.39], [2.26, 4.67, 32.85], [5.15, 4.67, 32.85], [4.24, 3.45, 30.41], [3.14, 5.99, 29.93], [3.95, 4.46, 27.44], [0.96, 4.62, 27.8]], "relaxed_positions_A": [[2.02, 3.92, 6.96], [2.03, 0.13, 6.97], [0.11, 6.06, 7.41], [3.05, 2.03, 7.78], [0.2, 8.04, 7.86], [0.2, 4.09, 7.86], [2.76, 6.07, 7.7], [5.53, 2.02, 8.0], [4.12, 4.44, 8.97], [4.12, 7.68, 8.97], [1.12, 4.36, 9.6], [1.13, 7.76, 9.59], [2.67, 2.02, 10.07], [5.51, 6.06, 10.55], [2.92, 8.08, 10.63], [2.92, 4.04, 10.63], [0.25, 2.02, 10.7], [3.1, 6.06, 11.19], [4.59, 3.58, 11.81], [4.59, 0.46, 11.81], [1.71, 3.61, 12.31], [1.71, 0.43, 12.31], [0.19, 6.06, 12.9], [3.15, 2.02, 13.4], [0.0, 0.0, 13.46], [0.0, 4.04, 13.46], [2.64, 6.06, 13.53], [5.6, 2.02, 14.03], [4.07, 4.47, 14.62], [4.07, 7.66, 14.62], [1.18, 4.47, 15.14], [1.18, 7.66, 15.14], [2.71, 2.02, 15.74], [5.53, 6.06, 16.24], [2.89, 0.0, 16.3], [2.89, 4.04, 16.3], [0.25, 2.02, 16.36], [3.08, 6.06, 16.86], [4.61, 3.61, 17.46], [4.61, 0.43, 17.46], [1.71, 3.61, 17.98], [1.71, 0.43, 17.98], [0.19, 6.06, 18.57], [3.15, 2.02, 19.07], [0.0, 0.0, 19.14], [0.0, 4.04, 19.14], [2.64, 6.06, 19.2], [5.6, 2.02, 19.7], [4.07, 4.47, 20.29], [4.07, 7.66, 20.29], [1.19, 4.46, 20.81], [1.19, 7.67, 20.81], [2.71, 2.02, 21.43], [5.53, 6.06, 21.89], [2.89, 0.01, 21.98], [2.89, 4.03, 21.97], [0.27, 2.01, 22.04], [3.07, 6.06, 22.49], [4.67, 3.69, 23.02], [4.66, 0.35, 23.05], [1.71, 3.63, 23.68], [1.71, 0.4, 23.7], [0.2, 6.06, 24.32], [3.06, 2.02, 24.92], [5.66, 0.0, 24.76], [5.66, 4.04, 24.73], [2.67, 6.08, 24.79], [5.6, 2.02, 25.26], [3.87, 4.29, 25.66], [3.88, 7.84, 25.73], [4.24, 7.32, 37.9], [1.35, 7.32, 37.79], [0.39, 5.98, 35.26], [5.21, 0.59, 35.45], [4.25, 7.32, 32.91], [1.36, 7.32, 32.91], [0.22, 6.04, 30.37], [5.15, 0.7, 30.31], [4.12, 7.59, 27.52], [1.16, 7.64, 27.91], [0.39, 1.93, 37.9], [3.28, 1.93, 37.79], [2.32, 0.59, 35.26], [1.36, 3.28, 35.45], [0.4, 1.93, 32.91], [3.29, 1.93, 32.91], [2.18, 0.52, 30.6], [1.33, 3.31, 30.62], [0.02, 2.02, 27.11], [3.01, 2.01, 28.4], [2.31, 4.63, 37.9], [5.21, 4.62, 37.79], [4.25, 3.28, 35.26], [3.29, 5.98, 35.45], [2.33, 4.62, 32.91], [5.22, 4.62, 32.91], [4.3, 3.49, 30.41], [3.16, 6.02, 29.95], [3.94, 4.45, 27.45], [0.96, 4.59, 27.84]], "largest_force_eV_per_A": 0.019}, "notes_on_the_results": {"warnings": ["The joined cell has rearranged, moving an atom of Li in LiTl by 1.7 Å, and another search could end elsewhere."]}, "run_times": ["structure search with the learned potential PET-MAD and D3 (100 atoms): 189 s on 16 vCPUs (Intel Xeon).", "r²SCAN+rVV10 potentials and edges of a bulk crystal in our DFT code (20 atoms): 11 s on 16 vCPUs (AMD EPYC).", "HSE06 band edges of a bulk crystal in our DFT code (20 atoms): 10 s on 60 vCPUs (AMD EPYC).", "r²SCAN+rVV10 relaxation of a slab in our DFT code, 5 runs (30 to 100 atoms): 21 to 219 s each on 16 vCPUs (AMD EPYC).", "r²SCAN+rVV10 single point of a slab in our DFT code, 5 runs (30 to 100 atoms): 51 to 191 s each on 16 vCPUs (AMD EPYC, Intel Xeon)."]}